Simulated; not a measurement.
{"formula": "Ba3Ru(CN)3", "space_group": "P6_3/m", "property": "plasma frequency and Fermi velocity", "method": {"name": "r²SCAN", "program": "The DFT code and BoltzTraP2 26.3.1", "known_error": "In our tests on 28 metals, its plasma frequencies missed the measured ones by 13% in the median and were mostly too high, most of all in the magnets Fe and FeSn, at 1.7 and 2.6 times the measured."}, "notes": ["BoltzTraP2 interpolated the bands from 162 irreducible k-points. The sums over the Fermi surface are at 300 K, without spin–orbit coupling. The plasma frequency is Drude's, unscreened. All electrons are taken to have one mean free path λ, which isn't calculated. Correlations that make electrons heavier are left out."], "caution": "Some of these results are doubtful; see the notes after them.", "values": {"plasma_frequency_eV": 1.48, "rms_fermi_velocity_1e5_m_per_s": 2.99, "resistivity_times_mean_free_path_1e-16_ohm_m2": 67.7, "lowest_plasma_frequency_eV": 0.67, "highest_plasma_frequency_eV": 2.38, "resistivity_times_mean_free_path_along_best_axis_1e-16_ohm_m2": 25.6, "resistivity_times_mean_free_path_along_worst_axis_1e-16_ohm_m2": 378}, "structure": {"cell": {"a": 9.286, "c": 5.777}, "sites": [["Ba", "6h", 0.3827, 0.0745, 0.25], ["Ru", "2c", "1/3", "2/3", 0.25], ["C", "6h", 0.1455, 0.697, 0.25], ["N", "6h", 0.0234, 0.716, 0.25]], "relaxed_in": "r²SCAN", "starting_structure": "a guess, made by putting other elements into another crystal's structure, and relaxing or resizing it with learned potentials"}, "ground_state": {"method": "r²SCAN", "program": "dft", "energy_above_hull_meV_per_atom": 0, "magnetic_order": "none"}, "notes_on_the_results": {"notes": ["The plasma frequency is 0.67 eV in the ab plane and 2.38 along c, with a root mean square of 1.48. On their own k-mesh, these sums have 0.20 states per eV and atom at the Fermi level.", "The resistivity times λ is 378 × 10⁻¹⁶ Ω m² in the ab plane and 25.6 along c, with a harmonic mean of 67.7.", "Its free electrons move almost only along one direction. Such a metal often opens a gap by a Peierls distortion, which needs a larger cell or less symmetry than the relaxation allows.", "In this method it has few carriers, whose number rests on a slight overlap of the bands, so these figures are only rough."]}, "run_times": {"this_property": ["r²SCAN single point with band energies, 5 runs (20 atoms, 175 k-points): from 9 s (bands at 25 k-points) to 39 s (bands at 320 k-points) on 16 vCPUs (AMD EPYC), summing to 2.0 min.", "BoltzTraP2, band interpolation and Boltzmann transport, 3 runs (20 atoms, 2 bands): from 2 s (25 irreducible k-points) to 2 s (162 irreducible k-points) on 4 vCPUs (Intel Xeon), summing to 6 s.", "Together these used 33 vCPU-minutes."]}}